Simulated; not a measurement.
{"capacitor": "A film of polar (Pca2₁) Hf₀.₅Zr₀.₅O₂ (001), 8 cation planes thick, at the polar bulk's lattice, between Mo(110) electrodes, polarised upwards, with one O vacancy between cation planes 1 and 2, on a site that is threefold in the bulk", "model": "It's a periodic stack at 0 K, which starts as one domain with abrupt, coherent interfaces, though the search may move their outermost anions. One slab of the electrode joins the film's top to the next image's bottom, which shorts the capacitor. The cell's area is 79.2 Å², each plane has 6 of the film's cations, and the electrodes are strained onto it. The alloy is one ordered arrangement, with the same composition in every layer, so its gap can differ from a random alloy's. Unless a change is named, the film starts stoichiometric, with each face ending in half of a plane of O, one for each outermost cation. Polarisation is counted from the cubic fluorite's, with every O kept between its two planes of cations.", "method": "Plane-wave PAW DFT in VASP 6.6.1 at 520 eV, with 2 irreducible k-points, Gaussian smearing of 0.15 eV and no spin. For each face the learned potential PET-MAD proposed structures, from a basin-hopping search of the registry and the outermost atoms' places, at one orientation of the electrode. Where it found several low ones, they were ranked by three DFT steps each, in a film of 6 cation planes whose middle was held as in the bulk. The whole stack's atoms and its third cell vector were then relaxed in r²SCAN+rVV10, with PET-MAD proposing the steps. Every other method is a single point on that structure. In that relaxed stack PET-MAD tried 6 anions to take. After three DFT steps its best starts had 0.00 eV, 0.42 eV and 0.00 eV (from the unrelaxed site) over the one that was relaxed in r²SCAN+rVV10, as a neutral cell. The defect repeats every 79 Å² (1.3×10¹⁴ cm⁻²), with its nearest image 5.2 Å away. A defect can trade electrons with the electrodes, and a charged one is then a sheet of charge, which can cost more than a dilute one would. The O goes to O₂ at 0 K, with no zero-point energy or correction of the molecule's binding. Where atoms took each other's sites, the defect is given where it ended. The emptied site is carried with the cation planes beside it. The bands' shifts are those of the electrostatic potential at the cations. A barrier is the distance from the Fermi level to the film's band edge, extrapolated to its outermost cations along the straight line of the electrostatic potential at its middle's atoms, whose slope is the field. In a polar (001) fluorite that line is fitted with a tail from each face, which falls to 31% a plane, so its field is the one that the middle would have without the faces' distortions. r²SCAN+rVV10's edges are those of a crystal that repeats the film's middle, on a Γ-centred mesh and without spin–orbit coupling. A layer's offset is null where it lacks a fifth or more of the bulk's anions.", "known_errors": "These energies have no measured values to be checked against. Faces of nearly the same energy can have very different barriers, and the search can miss a lower one. Between HfO₂, Hf₀.₅Zr₀.₅O₂ and ZrO₂ on one electrode, beyond the usual shift between those films, 30% of the barriers differed by over 0.25 eV (14% of their mean), and the worst by 2.5 eV, which can reverse the change on switching. So such a difference may come from the face that was found, and not from the film or electrode.", "numerical_checks": "The relaxation took 4 DFT points, and left a largest force of 0.025 eV/Å. A single point with spin ended with no moment over 0.05 µB.", "the_film's_bulk": {"lattice": "stress-free", "atoms_in_its_cell": 12, "that_cell's_r²SCAN+rVV10_edges_A": [5.245, 5.035, 5.057], "angles_deg": [90.0, 90.0, 90.0], "gaps_eV": {"r²SCAN+rVV10": 4.59, "PBEsol": 4.03, "LDA": 3.97, "RPBE": 4.14, "TASK": 5.33, "HSE06": 5.75}, "the_polar_phase's_r²SCAN+rVV10_polarisation_across_the_film_uC_per_cm2": 54.7, "its_PBEsol_optical_permittivity": 5.22}, "the_electrodes": {"crystal": "bcc Mo", "face": "Mo(110)", "r²SCAN+rVV10_bulk_a_b_c_A": [3.14, 3.14, 3.14], "principal_strains_to_fit_the_film_percent": [2.6, 0.7], "atomic_planes": 5, "atoms_in_its_first_plane": {"Mo": 11}}, "energy_to_make_it_eV": {"r²SCAN+rVV10": 5.96, "PBEsol": 5.48, "LDA": 5.96, "RPBE": 4.96, "the_methods_agree_in_sign": "yes", "PBEsol_on_a_finer_k-mesh": 5.51}, "without_the_defect": {"outcome": "It stays polar, with 98% of the bulk's polarisation across its middle.", "r²SCAN+rVV10_barriers_at_the_bottom_and_top_eV": {"for_electrons": [1.57, 1.49], "for_holes": [3.03, 3.11]}, "r²SCAN+rVV10_upward_field_MV_per_cm": -0.4}, "r²SCAN+rVV10_surroundings": {"the_emptied_site": {"height_above_the_bottom_cation_plane_A": 0.67, "its_nearest_atoms_before_A": "Hf 2.08; Zr 2.11; Hf 2.18; O 2.51; O 2.64; O 2.71; O 2.76; O 2.80", "and_after_A": "O 2.23; Hf 2.28; Zr 2.38; Hf 2.39; O 2.56; O 2.57; O 2.75; O 2.83"}, "electrons_that_the_electrode's_own_atoms_gain_at_the_bottom_and_top_by_Bader": [0.42, 0.03], "cation_planes_from_the_bottom": {"height_A": [0.0, 2.58, 5.11, 7.64, 10.17, 12.69, 15.21, 17.7], "cations'_offset_above_their_layer's_anions_A": [null, 0.27, 0.29, 0.3, 0.3, 0.3, 0.3, null], "that_offset_in_the_bulk_A": [0.29, 0.29, 0.29, 0.29, 0.29, 0.29, 0.29, 0.29], "states_at_the_Fermi_level_per_eV_and_cation": [0.12, 0.01, 0.00064, 4.6e-05, 5.5e-05, 0.00066, 0.0081, 0.15], "cations'_mean_Bader_charge_e": [2.35, 2.66, 2.67, 2.67, 2.67, 2.67, 2.66, 2.26], "that_offset_without_the_defect_A": [null, 0.27, 0.28, 0.28, 0.29, 0.29, 0.28, null], "the_defect's_shift_of_the_bands_against_the_Fermi_level_eV": [-0.13, -0.29, -0.23, -0.16, -0.12, -0.08, -0.05, -0.01]}}, "r²SCAN+rVV10_structure": {"formula": "O95Hf24Zr24Mo55", "cell_A": [[5.245, 0.0, 0.0], [0.005, 15.105, 0.0], [1.364, 2.788, 31.652]], "only_these_atoms_are_printed": "those within 4.5 Å of the defect", "the_emptied_site_x_y_z_A": [0.76, 1.63, 0.67], "atoms_x_y_z_A": "Mo 0.73 14.56 -2.90; Mo 2.50 3.47 -2.73; Mo 3.07 0.74 -2.65; Mo 0.03 2.02 -2.48; O 1.45 4.89 -1.39; O 4.18 3.70 -1.28; O 0.65 13.35 -1.16; O 3.24 14.24 -1.12; Hf 4.94 14.90 -0.16; Zr 2.81 2.60 -0.07; Zr 2.35 12.69 0.05; Hf 5.22 4.98 0.13; O 3.53 1.01 0.88; O 1.43 3.70 1.17; O 1.28 14.27 1.22; O 3.92 13.61 1.29; O 4.12 3.65 1.32; Zr 2.73 5.10 2.48; Zr 2.77 15.07 2.57; Hf 0.13 12.75 2.57; Hf 0.10 2.73 2.70; O 1.85 1.69 3.19; O 4.50 1.02 3.34; O 1.15 4.09 3.79; O 3.78 3.70 3.81; O 1.18 14.12 3.82"}, "run_times": ["r²SCAN+rVV10 relaxation of the film's bulk crystal in VASP (12 atoms): 974 s on 32 vCPUs (AMD EPYC).", "r²SCAN+rVV10, PBEsol, LDA, RPBE, TASK band edges of the film's bulk crystal in VASP (12 atoms): 110 s on 32 vCPUs (AMD EPYC).", "HSE06 band edges of the film's bulk crystal in VASP (12 atoms): 2,856 s on 32 vCPUs (AMD EPYC).", "r²SCAN+rVV10 Berry phases and PBEsol optical permittivity of the film's bulk crystal in VASP (12 atoms): 1,084 s on 32 vCPUs (AMD EPYC).", "r²SCAN+rVV10 relaxation of an electrode's bulk crystal in VASP (2 atoms): 164 s on 16 vCPUs (AMD EPYC).", "r²SCAN+rVV10 relaxation and single points of a molecule in VASP (2 atoms): 313 s on 16 vCPUs (AMD EPYC).", "search for an interface's structure with the learned potential PET-MAD, 2 runs (127 atoms): 973 to 1,125 s each on 32 vCPUs (AMD EPYC).", "first relaxation of a capacitor with the learned potential PET-MAD, 8 runs (163 to 199 atoms): 22 to 30 s each on 8 vCPUs (AMD EPYC).", "r²SCAN+rVV10 relaxation of a capacitor in VASP, with steps from PET-MAD, 11 runs (163 to 199 atoms): 1,521 to 5,478 s each on 32 vCPUs (AMD EPYC, Intel Xeon).", "search for a defect's site with the learned potential PET-MAD (199 atoms): 94 s on 32 vCPUs (AMD EPYC).", "r²SCAN+rVV10 single point of a capacitor in VASP, with Bader charges by critic2, 2 runs (198 to 199 atoms): 1,219 to 2,092 s each on 32 vCPUs (Intel Xeon).", "PBEsol, LDA, RPBE single points of a capacitor in VASP, 2 runs (198 to 199 atoms): 1,455 to 2,089 s each on 32 vCPUs (AMD EPYC).", "PBEsol single point of a capacitor in VASP, 2 runs (198 to 199 atoms): 1,332 to 1,554 s each on 32 vCPUs (AMD EPYC).", "r²SCAN+rVV10 single point of a capacitor with spin in VASP, 2 runs (198 to 199 atoms): 4,545 to 12,544 s each on 32 vCPUs (AMD EPYC).", "TASK single point of a capacitor in VASP (199 atoms): 3,344 s on 32 vCPUs (AMD EPYC).", "r²SCAN+rVV10 band edges and Berry phase of a crystal that repeats the film's middle in VASP (12 atoms): 83 s on 32 vCPUs (AMD EPYC)."]}